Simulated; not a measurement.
{"material": "Cmcm Al₂TiO₅(010) on R3m InSe(0001)", "family": "junctions of semiconductors and insulators", "design": {"substrate": "InSe R3m", "film": "Al2TiO5", "fit": 1}, "method": "One abrupt interface between two stoichiometric slabs in vacuum, at 0 K, with the film strained to the substrate. Indices are on the axes of each space group's standard setting. Each crystal was relaxed beforehand in r²SCAN+rVV10 in VASP. The learned potential PET-MAD ranked its faces and endings, and with D3 chose the arrangement, and but for magnetic metals and some other magnets set the film's thinning and inner displacements and each slab's far face, which DFT holds as they are. r²SCAN+rVV10 in our DFT code (PAW, 480 eV, dipole correction) relaxed up to 6 Å on each side of the interface, and the same atoms of each slab alone, for up to three pairs of endings. The values are those of the pair with the highest work of separation less the cost of its two cuts, which is the potential's less what the bare slabs gain in DFT. Band edges are those of the unstrained bulk crystals in HSE06, plus any spin–orbit shift from r²SCAN in VASP, lined up by the atoms' potentials in each slab's middle, and followed to the interface along any field there.", "check_against_measurements": {"summary": "The valence offsets were compared with published measurements on 103 pairs, whatever face was measured, and the conduction offsets on 40, many of them derived from measured gaps. They were 0.91 and 0.93 eV off (root mean square). Half of the valence offsets were within 0.38 eV, but 19 missed by over 1 eV, and the worst by 3.9 eV. Sorted afterwards, those with a face that is said to be made neutral by a partly filled plane, or with a warning of a field, did no better than predicting no change, and those with a gap of over 6 eV were about 1.2 eV off. The work and the dipole are unchecked. About a fifth of the library was added after this comparison: most of its magnets, ordered alloys and semimetals, every crystal of over 24 atoms, and those with Pr, Nd or a noble gas.", "properties": {"valence offset": {"bar": "missed, with a mean error in a change of 0.92 eV, against a bar of 0.35 and 1.76 for predicting no change", "least_change_taken_as_resolved": "0.95 eV"}, "conduction offset": {"bar": "missed, with a mean error in a change of 0.70 eV, against a bar of 0.35 and 1.42 for predicting no change", "least_change_taken_as_resolved": "0.95 eV"}}}, "known_limit": "Our DFT code often warns that a k-mesh, which is shifted off Γ, lacks the crystal's symmetry. For 107 bulk crystals with that warning, the HSE06 gaps were within 0.1 eV of VASP's. Its effect on the slabs is untested.", "warnings": ["Nothing tests how far the two crystals would react in time, or whether this interface could be grown. Other faces, endings or oxygen contents can give very different values."], "substrate": {"formula": "InSe", "space_group": "R3m", "lattice_lengths_A": [4.022, 4.022, 25.297], "face": "(0001)", "cells_in_the_ending": 1, "outer_planes_before_relaxing": "Se, In at 1.3 Å", "on_the_relaxed_bare_face": "each element's outermost atom lies at a depth of 0.0 Å for Se and 1.3 Å for In", "hse06_gap_eV": 1.12, "r2scan_rvv10_gap_without_spin_orbit_coupling_eV": 0.8, "spin_orbit_coupling_included": true, "bare_ionisation_energy_eV": 5.68, "bare_electron_affinity_eV": 4.56}, "film": {"formula": "Al2TiO5", "space_group": "Cmcm", "lattice_lengths_A": [3.59, 9.327, 9.641], "face": "(010)", "cells_in_the_ending": 1, "outer_planes_before_relaxing": "O₂, Al₂ at 0.9 Å, TiO₂ at 1.3 Å, O₂ at 1.9 Å", "on_the_relaxed_bare_face": "each element's outermost atom lies at a depth of 0.0 Å for O, 1.0 Å for Al and 1.1 Å for Ti", "note": "The lattice lengths are the unstrained crystal's, and the bare levels the strained film's.", "hse06_gap_eV": 4.72, "r2scan_rvv10_gap_without_spin_orbit_coupling_eV": 3.43, "spin_orbit_coupling_included": false, "bare_ionisation_energy_eV": 9.09, "bare_electron_affinity_eV": 4.37}, "fit": "2 cells of Al₂TiO₅(010) on 5 of InSe(0001), with [100] along [10-10], in 70.0 Å² and 188 atoms; the film is strained by +4.3% and −3.0% in the plane and +0.4% along its normal", "values": {"valence_offset_eV": -3.37, "conduction_offset_eV": 0.23, "work_of_separation_J_per_m2": 0.28, "shortest_distance_across_A": 3.12, "interface_dipole_eV": 0.04, "alignment": "straddling (type I), with the lower conduction edge in InSe and the higher valence edge in InSe"}, "standard_errors": {}, "definitions": {"valence_offset_eV": "The film's valence edge less the substrate's.", "conduction_offset_eV": "The film's conduction edge less the substrate's.", "work_of_separation_J_per_m2": "The energy to part the interface into two relaxed slabs, with the film still strained.", "shortest_distance_across_A": "The shortest distance between an atom of the substrate and one of the film.", "interface_dipole_eV": "How far joining raises the film's levels against the substrate's, from where a common vacuum level puts them."}, "search": ["the learned potential PET-MAD, with D3's dispersion, relaxed 32 placings, and has a work of separation of 0.36 J/m² for this one", "InSe ends, before relaxing and in one cell of its face, in Se, In at 1.3 Å", "Al₂TiO₅ ends, before relaxing and in one cell of its face, in O₂, Al₂ at 0.9 Å, TiO₂ at 1.3 Å, O₂ at 1.9 Å"], "other_endings": [], "bonding": "shortest distance across 3.12 Å (O–Se, the film's atom first); contacts within 1.17 times their covalent radii and 0.7 Å of both atoms' shortest: none", "structure": {"cell_A": [[0.0, 6.966, 0.0], [-10.055, -3.483, 0.0], [0.0, 0.0, 56.0]], "symbols": "Se In In Se Se In In Se Se In In Se Se In In Se Se In In Se Se In In Se Se In In Se Se In In Se Se In In Se Se In In Se Se In In Se Se In In Se Se In In Se Se In In Se Se In In Se O O Al Al Ti O O O O O O Ti Al Al O O O O Al Al Ti O O O O O O Ti Al Al O O O O Al Al Ti O O O O O O Ti Al Al O O O O Al Al Ti O O O O O O Ti Al Al O O O O Al Al Ti O O O O O O Ti Al Al O O O O Al Al Ti O O O O O O Ti Al Al O O O O Al Al Ti O O O O O O Ti Al Al O O O O Al Al Ti O O O O O O Ti Al Al O O", "substrate_atoms": 60, "positions_from_the_learned_potential_A": [[-6.03, 3.49, 6.72], [-8.04, 2.33, 7.99], [-8.04, 2.32, 10.78], [-4.02, 0.0, 12.05], [-8.04, 2.32, 15.16], [-6.03, 1.16, 16.43], [-6.03, 1.16, 19.22], [-8.04, 2.32, 20.49], [-6.03, 1.16, 23.59], [-8.05, -0.0, 24.86], [-10.05, 3.47, 27.65], [-6.05, 1.15, 28.87], [-2.01, 3.49, 6.72], [-4.02, 2.33, 7.99], [-4.02, 2.32, 10.78], [-0.0, 0.0, 12.05], [-4.02, 2.32, 15.16], [-2.01, 1.16, 16.43], [-2.01, 1.16, 19.22], [-4.02, 2.32, 20.49], [-2.01, 1.16, 23.59], [-4.02, 0.0, 24.88], [-6.02, 3.47, 27.66], [-1.99, 1.16, 28.87], [-4.02, 0.01, 6.72], [-6.03, -1.15, 7.99], [-6.03, -1.16, 10.78], [-2.01, 3.48, 12.05], [-6.03, -1.16, 15.16], [-4.02, 4.64, 16.43], [-4.02, 4.64, 19.22], [-6.03, -1.16, 20.49], [-4.02, 4.64, 23.59], [-6.03, 3.49, 24.87], [-8.05, -0.01, 27.65], [-4.02, 4.62, 28.88], [-8.04, 0.01, 6.72], [-10.05, -1.15, 7.99], [-0.0, 2.32, 10.78], [-6.03, 3.48, 12.05], [-0.0, 2.32, 15.16], [-8.04, -2.32, 16.43], [-8.04, -2.32, 19.22], [0.0, 2.32, 20.49], [-8.04, -2.32, 23.59], [-10.05, 3.48, 24.86], [-2.02, 3.47, 27.66], [-8.04, -2.33, 28.93], [-10.05, -3.48, 6.72], [-2.01, 5.81, 7.99], [-2.01, 5.81, 10.78], [-8.04, 0.0, 12.05], [-2.01, 5.81, 15.16], [-10.06, 1.16, 16.43], [0.0, 4.64, 19.22], [-2.01, 5.81, 20.49], [-0.0, 4.64, 23.59], [-2.01, 3.49, 24.87], [-4.02, -0.03, 27.67], [-0.0, 4.63, 28.93], [-7.53, -0.58, 49.28], [-0.36, 2.9, 49.28], [-1.81, -0.58, 48.27], [-6.08, -0.58, 48.27], [-8.97, 2.9, 48.26], [-5.68, 1.16, 48.1], [-2.21, 1.16, 48.1], [-3.94, 2.9, 47.43], [-8.97, 1.16, 47.28], [-7.07, -0.58, 46.73], [-0.81, 2.9, 46.73], [-3.94, 1.16, 46.67], [-0.78, 4.64, 46.29], [-7.1, 1.16, 46.29], [-5.33, 1.16, 45.45], [-2.55, 1.16, 45.45], [-7.64, 1.16, 44.58], [-0.24, 4.64, 44.58], [-1.94, 1.16, 43.71], [-5.94, 1.16, 43.71], [-8.97, 1.16, 43.34], [-5.77, 2.9, 43.23], [-2.11, 2.9, 43.23], [-3.94, 1.16, 42.77], [-8.97, 2.9, 42.57], [-7.14, 1.16, 42.11], [-0.74, 4.64, 42.11], [-3.94, 2.9, 42.0], [-0.91, 6.38, 41.63], [-6.97, 2.9, 41.63], [-5.28, 2.87, 40.73], [-2.6, 2.93, 40.73], [-7.63, -0.55, 39.93], [-0.26, 2.87, 39.93], [-1.94, -0.58, 39.03], [-5.94, -0.58, 39.03], [-8.97, 2.9, 38.65], [-5.77, 1.16, 38.55], [-2.11, 1.16, 38.55], [-3.94, 2.9, 38.09], [-8.97, 1.16, 37.88], [-7.14, -0.58, 37.43], [-0.74, 2.9, 37.43], [-3.94, 1.16, 37.32], [-0.91, 4.64, 36.95], [-6.97, 1.16, 36.95], [-5.28, 1.16, 36.07], [-2.61, 1.16, 36.08], [-7.58, 1.1, 35.18], [-0.3, 4.7, 35.2], [-2.06, 1.16, 34.38], [-5.8, 1.16, 34.38], [-8.97, 1.16, 33.98], [-5.89, 2.9, 33.93], [-2.03, 2.9, 33.94], [-3.97, 1.19, 33.36], [-9.22, -0.58, 33.24], [-7.27, 1.09, 32.51], [-0.69, 4.71, 32.58], [-3.96, 2.91, 32.41], [-1.18, 6.38, 32.32], [-6.94, 2.9, 32.43], [-5.44, 2.93, 31.41], [-2.48, 2.93, 31.42], [-7.53, 2.9, 49.28], [-0.36, 6.39, 49.28], [-1.81, 2.9, 48.27], [-6.08, 2.9, 48.27], [-8.97, -0.58, 48.26], [-5.68, 4.64, 48.1], [-2.21, 4.64, 48.1], [-3.94, -0.58, 47.43], [-8.97, -2.32, 47.28], [-7.07, 2.9, 46.73], [-0.81, 6.38, 46.73], [-3.94, 4.64, 46.67], [-0.78, 1.16, 46.29], [-7.1, -2.33, 46.29], [-5.33, 4.64, 45.45], [-2.55, 4.64, 45.45], [-7.64, -2.33, 44.58], [-0.24, 1.16, 44.58], [-1.94, 4.64, 43.71], [-5.94, 4.64, 43.71], [-8.97, -2.33, 43.34], [-5.77, -0.58, 43.23], [-2.11, -0.58, 43.23], [-3.94, 4.64, 42.77], [-8.97, -0.58, 42.57], [-7.14, -2.32, 42.11], [-0.74, 1.16, 42.11], [-3.94, -0.58, 42.0], [-0.91, 2.9, 41.63], [-6.97, -0.58, 41.63], [-5.28, -0.61, 40.73], [-2.6, -0.55, 40.73], [-7.63, 2.94, 39.93], [-0.26, 6.35, 39.93], [-1.94, 2.9, 39.03], [-5.94, 2.9, 39.03], [-8.97, -0.59, 38.65], [-5.77, 4.64, 38.55], [-2.11, 4.64, 38.55], [-3.94, -0.58, 38.09], [-8.97, -2.33, 37.88], [-7.14, 2.9, 37.43], [-0.74, 6.38, 37.43], [-3.94, 4.64, 37.32], [-0.91, 1.16, 36.95], [-6.97, -2.32, 36.95], [-5.28, 4.64, 36.07], [-2.61, 4.64, 36.07], [-7.58, -2.27, 35.19], [-0.31, 1.1, 35.19], [-2.05, 4.65, 34.37], [-5.82, 4.65, 34.37], [-8.97, -2.32, 33.98], [-5.78, -0.58, 33.88], [-2.14, -0.58, 33.89], [-3.97, 4.62, 33.38], [-8.75, 2.9, 33.25], [-7.25, -2.26, 32.55], [-0.67, 1.09, 32.53], [-3.96, -0.59, 32.47], [-0.97, 2.9, 32.44], [-6.75, -0.58, 32.31], [-5.32, -0.61, 31.31], [-2.61, -0.61, 31.32]], "relaxed_positions_A": [[-6.03, 3.49, 6.72], [-8.04, 2.33, 7.99], [-8.04, 2.32, 10.78], [-4.02, 0.0, 12.05], [-8.04, 2.32, 15.16], [-6.03, 1.16, 16.43], [-6.03, 1.16, 19.22], [-8.04, 2.32, 20.49], [-6.03, 1.16, 23.59], [-8.05, -0.0, 24.85], [-10.05, 3.48, 27.63], [-6.05, 1.16, 28.86], [-2.01, 3.49, 6.72], [-4.02, 2.33, 7.99], [-4.02, 2.32, 10.78], [0.0, 0.0, 12.05], [-4.02, 2.32, 15.16], [-2.01, 1.16, 16.43], [-2.01, 1.16, 19.22], [-4.02, 2.32, 20.49], [-2.01, 1.16, 23.59], [-4.02, -0.0, 24.86], [-6.02, 3.5, 27.65], [-1.99, 1.17, 28.86], [-4.02, 0.01, 6.72], [-6.03, -1.15, 7.99], [-6.03, -1.16, 10.78], [-2.01, 3.48, 12.05], [-6.03, -1.16, 15.16], [-4.02, 4.64, 16.43], [-4.02, 4.64, 19.22], [-6.03, -1.16, 20.49], [-4.02, 4.64, 23.59], [-6.04, 3.49, 24.86], [-8.05, 0.0, 27.63], [-4.02, 4.64, 28.9], [-8.04, 0.01, 6.72], [-10.05, -1.15, 7.99], [0.0, 2.32, 10.78], [-6.03, 3.48, 12.05], [0.0, 2.32, 15.16], [-8.04, -2.32, 16.43], [-8.04, -2.32, 19.22], [0.0, 2.32, 20.49], [-8.04, -2.32, 23.59], [-10.05, 3.48, 24.85], [-2.02, 3.49, 27.65], [-8.05, -2.32, 28.95], [-10.05, -3.48, 6.72], [-2.01, 5.81, 7.99], [-2.01, 5.81, 10.78], [-8.04, 0.0, 12.05], [-2.01, 5.81, 15.16], [-10.06, 1.16, 16.43], [0.0, 4.64, 19.22], [-2.01, 5.81, 20.49], [0.0, 4.64, 23.59], [-2.01, 3.49, 24.86], [-4.02, -0.02, 27.65], [0.01, 4.65, 28.95], [-7.54, -0.58, 49.29], [-0.36, 2.9, 49.29], [-1.82, -0.58, 48.28], [-6.08, -0.59, 48.28], [-8.98, 2.9, 48.27], [-5.69, 1.16, 48.11], [-2.22, 1.16, 48.11], [-3.95, 2.9, 47.44], [-8.98, 1.16, 47.29], [-7.08, -0.59, 46.73], [-0.82, 2.9, 46.74], [-3.94, 1.16, 46.68], [-0.78, 4.64, 46.3], [-7.1, 1.16, 46.3], [-5.33, 1.16, 45.46], [-2.56, 1.16, 45.46], [-7.64, 1.16, 44.59], [-0.25, 4.64, 44.59], [-1.94, 1.16, 43.72], [-5.94, 1.16, 43.72], [-8.97, 1.15, 43.35], [-5.77, 2.9, 43.24], [-2.12, 2.9, 43.24], [-3.95, 1.16, 42.78], [-8.97, 2.9, 42.58], [-7.14, 1.16, 42.12], [-0.75, 4.64, 42.12], [-3.94, 2.9, 42.01], [-0.92, 6.38, 41.64], [-6.97, 2.9, 41.64], [-5.29, 2.87, 40.74], [-2.6, 2.93, 40.74], [-7.63, -0.55, 39.94], [-0.26, 2.87, 39.94], [-1.94, -0.58, 39.04], [-5.94, -0.58, 39.04], [-8.97, 2.9, 38.66], [-5.77, 1.16, 38.56], [-2.12, 1.16, 38.56], [-3.95, 2.9, 38.1], [-8.97, 1.16, 37.89], [-7.14, -0.58, 37.44], [-0.75, 2.9, 37.44], [-3.94, 1.16, 37.33], [-0.92, 4.64, 36.96], [-6.97, 1.16, 36.96], [-5.28, 1.16, 36.08], [-2.61, 1.16, 36.08], [-7.59, 1.11, 35.21], [-0.29, 4.69, 35.23], [-2.05, 1.16, 34.38], [-5.82, 1.16, 34.38], [-8.97, 1.16, 33.98], [-5.91, 2.89, 33.95], [-2.01, 2.9, 33.96], [-3.97, 1.18, 33.39], [-9.19, -0.59, 33.24], [-7.26, 1.09, 32.56], [-0.69, 4.7, 32.64], [-3.96, 2.91, 32.42], [-1.16, 6.38, 32.33], [-6.94, 2.9, 32.43], [-5.44, 2.92, 31.43], [-2.48, 2.93, 31.44], [-7.54, 2.9, 49.29], [-0.36, 6.39, 49.29], [-1.82, 2.9, 48.28], [-6.08, 2.9, 48.28], [-8.98, -0.58, 48.27], [-5.69, 4.64, 48.11], [-2.22, 4.64, 48.11], [-3.95, -0.59, 47.44], [-8.98, -2.32, 47.29], [-7.08, 2.9, 46.73], [-0.82, 6.38, 46.74], [-3.94, 4.64, 46.68], [-0.78, 1.16, 46.3], [-7.1, -2.33, 46.3], [-5.33, 4.64, 45.46], [-2.56, 4.64, 45.46], [-7.64, -2.33, 44.59], [-0.25, 1.16, 44.59], [-1.94, 4.64, 43.72], [-5.94, 4.64, 43.72], [-8.97, -2.33, 43.35], [-5.77, -0.59, 43.24], [-2.12, -0.58, 43.24], [-3.95, 4.64, 42.78], [-8.97, -0.59, 42.58], [-7.14, -2.33, 42.12], [-0.75, 1.16, 42.12], [-3.94, -0.58, 42.01], [-0.92, 2.9, 41.64], [-6.97, -0.58, 41.64], [-5.29, -0.62, 40.74], [-2.6, -0.55, 40.74], [-7.63, 2.93, 39.94], [-0.26, 6.35, 39.94], [-1.94, 2.9, 39.04], [-5.94, 2.9, 39.04], [-8.97, -0.59, 38.66], [-5.77, 4.64, 38.56], [-2.12, 4.64, 38.56], [-3.95, -0.58, 38.1], [-8.97, -2.33, 37.89], [-7.14, 2.9, 37.44], [-0.75, 6.38, 37.44], [-3.94, 4.64, 37.33], [-0.92, 1.16, 36.96], [-6.97, -2.33, 36.96], [-5.28, 4.64, 36.07], [-2.61, 4.64, 36.08], [-7.6, -2.28, 35.22], [-0.3, 1.11, 35.22], [-2.03, 4.64, 34.38], [-5.84, 4.64, 34.37], [-8.97, -2.33, 33.99], [-5.8, -0.58, 33.91], [-2.13, -0.58, 33.92], [-3.98, 4.62, 33.4], [-8.78, 2.9, 33.24], [-7.23, -2.26, 32.62], [-0.68, 1.09, 32.59], [-3.96, -0.59, 32.47], [-0.98, 2.9, 32.44], [-6.76, -0.58, 32.33], [-5.33, -0.61, 31.34], [-2.59, -0.62, 31.34]], "largest_force_eV_per_A": 0.022}, "run_times": ["structure search with the learned potential PET-MAD and D3 (188 atoms): 395 s on 16 vCPUs (AMD EPYC).", "r²SCAN+rVV10 potentials and edges of a bulk crystal in our DFT code, 2 runs (4 to 16 atoms): 7 to 8 s each on 16 vCPUs (AMD EPYC, Intel Xeon).", "HSE06 band edges of a bulk crystal in our DFT code, 2 runs (4 to 16 atoms): 11 to 13 s each on 16 vCPUs (AMD EPYC).", "r²SCAN+rVV10 relaxation of a slab in our DFT code, 3 runs (60 to 188 atoms): 67 to 943 s each on 16 vCPUs (AMD EPYC).", "r²SCAN+rVV10 single point of a slab in our DFT code, 3 runs (60 to 188 atoms): 37 to 474 s each on 16 vCPUs (AMD EPYC, Intel Xeon)."]}